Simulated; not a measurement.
{"material": "Pnma Ca₃AsN(100) on P4mm BaTiO₃(110)", "family": "junctions of semiconductors and insulators", "design": {"substrate": "BaTiO3", "film": "Ca3AsN", "fit": 1}, "method": "One abrupt interface between two stoichiometric slabs in vacuum, at 0 K, with the film strained to the substrate. Indices are on the axes of each space group's standard setting. Each crystal was relaxed beforehand in r²SCAN+rVV10 in VASP. The learned potential PET-MAD ranked its faces and endings, and with D3 chose the arrangement, and but for magnetic metals and some other magnets set the film's thinning and inner displacements and each slab's far face, which DFT holds as they are. r²SCAN+rVV10 in our DFT code (PAW, 480 eV, dipole correction) relaxed up to 6 Å on each side of the interface, and the same atoms of each slab alone, for up to three pairs of endings. The values are those of the pair with the highest work of separation less the cost of its two cuts, which is the potential's less what the bare slabs gain in DFT. Band edges are those of the unstrained bulk crystals in HSE06, plus any spin–orbit shift from r²SCAN in VASP, lined up by the atoms' potentials in each slab's middle, and followed to the interface along any field there.", "check_against_measurements": {"summary": "The valence offsets were compared with published measurements on 103 pairs, whatever face was measured, and the conduction offsets on 40, many of them derived from measured gaps. They were 0.91 and 0.93 eV off (root mean square). Half of the valence offsets were within 0.38 eV, but 19 missed by over 1 eV, and the worst by 3.9 eV. Sorted afterwards, those with a face that is said to be made neutral by a partly filled plane, or with a warning of a field, did no better than predicting no change, and those with a gap of over 6 eV were about 1.2 eV off. The work and the dipole are unchecked. About a fifth of the library was added after this comparison: most of its magnets, ordered alloys and semimetals, every crystal of over 24 atoms, and those with Pr, Nd or a noble gas.", "properties": {"valence offset": {"bar": "missed, with a mean error in a change of 0.92 eV, against a bar of 0.35 and 1.76 for predicting no change", "least_change_taken_as_resolved": "0.95 eV"}, "conduction offset": {"bar": "missed, with a mean error in a change of 0.70 eV, against a bar of 0.35 and 1.42 for predicting no change", "least_change_taken_as_resolved": "0.95 eV"}}}, "warnings": ["Nothing tests how far the two crystals would react in time, or whether this interface could be grown. Other faces, endings or oxygen contents can give very different values."], "caution": "Some of these results are doubtful; see the notes after them.", "substrate": {"formula": "BaTiO3", "space_group": "P4mm", "lattice_lengths_A": [3.976, 3.976, 4.038], "face": "(110)", "cells_in_the_ending": 1, "outer_planes_before_relaxing": "O, BaTiO at 1.4 Å, O₂ at 2.8 Å (the cut goes through a plane of O₂, and leaves it partly filled, with O)", "on_the_relaxed_bare_face": "each element's outermost atom lies at a depth of 0.0 Å for O, 1.0 Å for Ba and 1.2 Å for Ti", "hse06_gap_eV": 3.28, "r2scan_rvv10_gap_without_spin_orbit_coupling_eV": 2.21, "spin_orbit_coupling_included": true, "bare_ionisation_energy_eV": 6.91, "bare_electron_affinity_eV": 3.62}, "film": {"formula": "Ca3AsN", "space_group": "Pnma", "lattice_lengths_A": [6.69, 9.496, 6.699], "face": "(100)", "cells_in_the_ending": 1, "outer_planes_before_relaxing": "Ca, Ca at 0.4 Å, Ca₂As₂N₂ at 1.9 Å (the cut goes through a plane of Ca₂, and leaves it partly filled, with Ca)", "on_the_relaxed_bare_face": "each element's outermost atom lies at a depth of 0.0 Å for Ca, 1.2 Å for N and 1.3 Å for As", "note": "The lattice lengths are the unstrained crystal's, and the bare levels the strained film's.", "hse06_gap_eV": 1.63, "r2scan_rvv10_gap_without_spin_orbit_coupling_eV": 1.2, "spin_orbit_coupling_included": true, "bare_ionisation_energy_eV": 2.59, "bare_electron_affinity_eV": 0.96}, "fit": "1 cell of Ca₃AsN(100) on 3 of BaTiO₃(110), with [001] along [1-11], in 68.1 Å² and 175 atoms; the film is strained by +4.2% and +2.7% in the plane and −1.6% along its normal", "values": {"valence_offset_eV": 3.06, "conduction_offset_eV": 1.4, "work_of_separation_J_per_m2": 1.24, "shortest_distance_across_A": 2.22, "interface_dipole_eV": -1.26, "alignment": "staggered (type II), with the lower conduction edge in BaTiO₃ and the higher valence edge in Ca₃AsN"}, "standard_errors": {"valence_offset_eV": 0.2, "conduction_offset_eV": 0.2, "interface_dipole_eV": 0.2}, "definitions": {"valence_offset_eV": "The film's valence edge less the substrate's.", "conduction_offset_eV": "The film's conduction edge less the substrate's.", "work_of_separation_J_per_m2": "The energy to part the interface into two relaxed slabs, with the film still strained.", "shortest_distance_across_A": "The shortest distance between an atom of the substrate and one of the film.", "interface_dipole_eV": "How far joining raises the film's levels against the substrate's, from where a common vacuum level puts them.", "standard_errors": "Rough allowances for tied endings, a field in a slab, charge in r²SCAN's bands or a semimetal's gap on the k-mesh. They aren't statistical, and leave out the method's own error."}, "search": ["the learned potential PET-MAD, with D3's dispersion, relaxed 32 placings of 2 pairs of endings, and has a work of separation of 1.37 J/m² for this one", "BaTiO₃ ends, before relaxing and in one cell of its face, in O, BaTiO at 1.4 Å, O₂ at 2.8 Å (the cut goes through a plane of O₂, and leaves it partly filled, with O)", "Ca₃AsN ends, before relaxing and in one cell of its face, in Ca, Ca at 0.4 Å, Ca₂As₂N₂ at 1.9 Å (the cut goes through a plane of Ca₂, and leaves it partly filled, with Ca)"], "other_endings": ["in the same DFT with Ca₃AsN ending in Ca₂, Ca₂As₂N₂ at 1.5 Å, Ca₂ at 2.9 Å, which ranks 0.22 J/m² behind: valence offset +3.10 eV, conduction offset +1.45 eV, dipole −1.29 eV and work of separation 0.91 J/m², with a bare ionisation energy of 2.51 eV for Ca₃AsN and Ca–O nearest across (its joined cell's furthest atom, of O, moved 2.35 Å; less sure, for a field in a slab, charge in r²SCAN's own bands and a rearranged joined cell)"], "bonding": "shortest distance across 2.22 Å (Ca–O, the film's atom first); contacts within 1.17 times their covalent radii and 0.7 Å of both atoms' shortest: Ca–O 7.3 per nm² at 2.22–2.56 Å, N–Ba 1.5 per nm² at 2.74 Å", "structure": {"cell_A": [[4.038, 5.623, 0.0], [-8.076, 5.623, 0.0], [0.0, 0.0, 57.6]], "symbols": "O Ba Ti O O O Ba Ti O O O Ba Ti O O O Ba Ti O O O Ba Ti O O O Ba Ti O O O Ba Ti O O O Ba Ti O O O Ba Ti O O O Ba Ti O O O Ba Ti O O O Ba Ti O O O Ba Ti O O O Ba Ti O O O Ba Ti O O O Ba Ti O O O Ba Ti O O O Ba Ti O O O Ba Ti O O O Ba Ti O O O Ba Ti O O Ca Ca As Ca N N Ca As Ca Ca Ca Ca As Ca N N Ca As Ca Ca Ca Ca As Ca N N Ca As Ca Ca Ca Ca As Ca N N Ca As Ca Ca Ca Ca As Ca N N Ca As Ca Ca Ca Ca As Ca N N Ca As Ca Ca Ca Ca As Ca N N Ca As Ca Ca", "substrate_atoms": 105, "positions_from_the_learned_potential_A": [[-2.06, 7.02, 7.26], [-4.04, 5.62, 8.28], [-1.98, 8.22, 8.52], [-4.11, 2.93, 8.44], [-6.12, 4.35, 9.77], [-2.05, 7.08, 9.93], [-4.02, 8.41, 11.28], [-1.93, 5.54, 11.24], [-0.09, 5.61, 11.23], [-2.06, 7.03, 12.66], [-2.06, 9.84, 12.66], [-4.03, 5.62, 14.07], [-1.95, 8.43, 14.07], [-0.08, 8.43, 14.07], [-2.06, 9.84, 15.47], [-2.06, 7.03, 15.47], [-4.03, 8.43, 16.88], [-1.95, 5.62, 16.88], [-0.08, 5.62, 16.88], [-2.06, 7.03, 18.28], [-2.06, 9.84, 18.28], [-4.03, 5.62, 19.69], [-1.95, 8.43, 19.69], [-0.08, 8.43, 19.69], [-2.06, 9.85, 21.11], [-2.04, 7.02, 21.1], [-4.05, 8.41, 22.42], [-1.93, 5.72, 22.53], [-0.07, 5.63, 22.58], [-1.89, 7.15, 23.79], [-2.1, 9.85, 23.84], [-4.06, 5.49, 27.01], [-2.39, 8.35, 25.26], [-2.06, 9.63, 26.51], [-2.03, 6.98, 26.39], [-6.1, 7.02, 7.26], [-4.04, 11.24, 8.28], [-6.02, 8.22, 8.52], [-4.11, 8.55, 8.44], [1.96, 4.35, 9.77], [-6.09, 7.08, 9.93], [0.02, 2.79, 11.28], [-5.97, 5.54, 11.24], [-4.13, 5.61, 11.23], [-6.1, 7.03, 12.66], [1.97, 4.22, 12.66], [-8.06, 5.62, 14.07], [-5.99, 8.43, 14.07], [-4.12, 8.43, 14.07], [1.97, 4.22, 15.47], [-6.1, 7.03, 15.47], [0.01, 2.81, 16.88], [-5.99, 5.62, 16.88], [-4.12, 5.62, 16.88], [-6.1, 7.03, 18.28], [1.97, 4.22, 18.28], [-8.06, 5.62, 19.69], [-5.99, 8.43, 19.69], [-4.12, 8.43, 19.69], [1.97, 4.24, 21.18], [-6.12, 7.07, 21.1], [-0.01, 2.82, 22.41], [-5.95, 5.53, 22.53], [-4.12, 5.66, 22.51], [-6.29, 7.04, 23.86], [1.91, 4.3, 24.09], [-7.96, 5.56, 25.49], [-6.07, 8.24, 25.15], [-4.21, 8.46, 25.19], [-6.15, 7.2, 26.63], [1.97, 7.02, 7.26], [-0.0, 5.62, 8.28], [-1.98, 2.59, 8.52], [-0.07, 2.93, 8.44], [-2.08, 4.35, 9.77], [-2.05, 1.46, 9.93], [0.02, 8.41, 11.28], [2.1, 5.54, 11.24], [3.95, 5.61, 11.23], [1.97, 7.03, 12.66], [-2.06, 4.22, 12.66], [0.01, 5.62, 14.07], [-1.95, 2.81, 14.07], [-0.08, 2.81, 14.07], [-2.06, 4.22, 15.47], [1.97, 7.03, 15.47], [-4.03, 2.81, 16.88], [2.09, 5.62, 16.88], [3.95, 5.62, 16.88], [1.97, 7.03, 18.28], [-2.06, 4.22, 18.28], [0.01, 5.62, 19.69], [-1.95, 2.81, 19.69], [-0.08, 2.81, 19.69], [-2.04, 4.21, 21.16], [1.97, 7.04, 21.19], [-4.0, 2.87, 22.49], [2.08, 5.57, 22.52], [3.89, 5.61, 22.59], [-2.02, 1.49, 24.17], [-2.08, 4.34, 24.12], [0.01, 5.82, 25.49], [-1.78, 2.94, 25.24], [0.02, 3.09, 25.73], [-2.87, 2.81, 26.65], [-3.14, 5.97, 50.34], [2.45, 5.21, 50.22], [-0.41, 5.71, 49.0], [-6.32, 5.74, 49.01], [-0.54, 1.15, 49.06], [-4.25, 4.44, 49.15], [-2.58, 2.61, 49.05], [-4.46, 8.37, 48.96], [0.6, 3.05, 47.85], [-3.22, 5.41, 47.35], [2.93, 5.68, 47.11], [-1.58, 8.43, 47.62], [-2.39, 2.75, 45.87], [-4.59, 8.18, 45.85], [1.61, 4.15, 45.81], [-2.42, 6.98, 45.79], [-0.23, 5.8, 45.81], [-6.39, 5.52, 45.77], [0.33, 2.69, 44.4], [-3.4, 5.29, 44.41], [2.66, 5.29, 43.98], [-1.69, 8.31, 43.97], [-0.39, 5.58, 42.61], [-6.3, 5.78, 42.57], [-0.39, 1.36, 42.54], [-4.43, 4.17, 42.54], [-2.56, 2.55, 42.52], [-4.43, 8.38, 42.47], [0.6, 3.05, 41.11], [-3.13, 5.65, 41.12], [2.92, 5.65, 40.68], [-1.42, 8.67, 40.69], [-2.41, 2.76, 39.32], [-4.58, 8.18, 39.27], [1.63, 4.17, 39.25], [-2.41, 6.98, 39.25], [-0.24, 5.78, 39.23], [-6.45, 5.58, 39.18], [0.33, 2.69, 37.82], [-3.4, 5.29, 37.83], [2.66, 5.29, 37.39], [-1.69, 8.31, 37.39], [-0.39, 5.58, 36.03], [-6.3, 5.78, 35.98], [-0.39, 1.36, 35.96], [-4.43, 4.17, 35.96], [-2.56, 2.55, 35.94], [-4.43, 8.38, 35.89], [0.6, 3.05, 34.53], [-3.13, 5.65, 34.54], [2.92, 5.65, 34.1], [-1.42, 8.67, 34.1], [-2.48, 2.82, 32.8], [-4.56, 8.2, 32.65], [1.61, 4.19, 32.7], [-2.32, 6.98, 32.74], [-0.22, 5.76, 32.71], [-6.44, 5.62, 32.75], [0.21, 2.71, 31.31], [-3.18, 5.52, 30.91], [2.5, 5.27, 30.58], [-1.31, 8.47, 31.16], [-0.36, 5.54, 29.43], [-6.4, 5.71, 29.71], [-0.34, 1.44, 29.44], [-4.51, 4.13, 29.42], [-2.51, 2.58, 29.01], [-4.41, 8.22, 29.66], [0.81, 2.88, 28.12], [-1.78, 8.19, 28.23]], "relaxed_positions_A": [[-2.06, 7.02, 7.26], [-4.04, 5.62, 8.28], [-1.98, 8.22, 8.52], [-4.11, 2.93, 8.44], [-6.12, 4.35, 9.77], [-2.05, 7.08, 9.93], [-4.02, 8.41, 11.28], [-1.93, 5.54, 11.24], [-0.09, 5.61, 11.23], [-2.06, 7.03, 12.66], [-2.06, 9.84, 12.66], [-4.03, 5.62, 14.07], [-1.95, 8.43, 14.07], [-0.08, 8.43, 14.07], [-2.06, 9.84, 15.47], [-2.06, 7.03, 15.47], [-4.03, 8.43, 16.88], [-1.95, 5.62, 16.88], [-0.08, 5.62, 16.88], [-2.06, 7.03, 18.28], [-2.06, 9.84, 18.28], [-4.03, 5.62, 19.69], [-1.95, 8.43, 19.69], [-0.08, 8.43, 19.69], [-2.07, 9.85, 21.09], [-2.05, 7.03, 21.09], [-4.05, 8.41, 22.42], [-1.93, 5.72, 22.54], [-0.07, 5.63, 22.56], [-1.88, 7.15, 23.77], [-2.09, 9.84, 23.81], [-4.04, 5.5, 27.06], [-2.39, 8.34, 25.26], [-2.04, 9.63, 26.47], [-2.02, 6.97, 26.37], [-6.1, 7.02, 7.26], [-4.04, 11.24, 8.28], [-6.02, 8.22, 8.52], [-4.11, 8.55, 8.44], [1.96, 4.35, 9.77], [-6.09, 7.08, 9.93], [0.02, 2.79, 11.28], [-5.97, 5.54, 11.24], [-4.13, 5.61, 11.23], [-6.1, 7.03, 12.66], [1.97, 4.22, 12.66], [-8.06, 5.62, 14.07], [-5.99, 8.43, 14.07], [-4.12, 8.43, 14.07], [1.97, 4.22, 15.47], [-6.1, 7.03, 15.47], [0.01, 2.81, 16.88], [-5.99, 5.62, 16.88], [-4.12, 5.62, 16.88], [-6.1, 7.03, 18.28], [1.97, 4.22, 18.28], [-8.06, 5.62, 19.69], [-5.99, 8.43, 19.69], [-4.12, 8.43, 19.69], [1.97, 4.23, 21.17], [-6.13, 7.07, 21.08], [-0.01, 2.82, 22.42], [-5.95, 5.53, 22.53], [-4.12, 5.66, 22.49], [-6.29, 7.03, 23.86], [1.9, 4.3, 24.06], [-7.97, 5.54, 25.52], [-6.08, 8.22, 25.16], [-4.21, 8.46, 25.19], [-6.17, 7.17, 26.62], [1.97, 7.02, 7.26], [-0.0, 5.62, 8.28], [-1.98, 2.59, 8.52], [-0.07, 2.93, 8.44], [-2.08, 4.35, 9.77], [-2.05, 1.46, 9.93], [0.02, 8.41, 11.28], [2.1, 5.54, 11.24], [3.95, 5.61, 11.23], [1.97, 7.03, 12.66], [-2.06, 4.22, 12.66], [0.01, 5.62, 14.07], [-1.95, 2.81, 14.07], [-0.08, 2.81, 14.07], [-2.06, 4.22, 15.47], [1.97, 7.03, 15.47], [-4.03, 2.81, 16.88], [2.09, 5.62, 16.88], [3.95, 5.62, 16.88], [1.97, 7.03, 18.28], [-2.06, 4.22, 18.28], [0.01, 5.62, 19.69], [-1.95, 2.81, 19.69], [-0.08, 2.81, 19.69], [-2.04, 4.21, 21.14], [1.97, 7.04, 21.18], [-3.99, 2.87, 22.49], [2.08, 5.56, 22.52], [3.9, 5.61, 22.57], [-2.03, 1.49, 24.15], [-2.07, 4.34, 24.1], [0.04, 5.83, 25.5], [-1.77, 2.94, 25.23], [0.02, 3.08, 25.7], [-2.88, 2.8, 26.62], [-3.15, 5.99, 50.36], [2.44, 5.23, 50.24], [-0.42, 5.72, 49.02], [-6.33, 5.76, 49.03], [-0.54, 1.17, 49.08], [-4.25, 4.46, 49.17], [-2.59, 2.63, 49.07], [-4.47, 8.39, 48.98], [0.59, 3.07, 47.87], [-3.23, 5.43, 47.37], [2.93, 5.7, 47.13], [-1.59, 8.45, 47.63], [-2.4, 2.77, 45.89], [-4.6, 8.2, 45.86], [1.6, 4.17, 45.83], [-2.42, 7.0, 45.81], [-0.24, 5.81, 45.82], [-6.39, 5.54, 45.79], [0.32, 2.71, 44.42], [-3.41, 5.31, 44.42], [2.65, 5.31, 43.99], [-1.7, 8.33, 43.99], [-0.4, 5.6, 42.63], [-6.31, 5.8, 42.58], [-0.4, 1.38, 42.56], [-4.43, 4.19, 42.56], [-2.57, 2.57, 42.54], [-4.44, 8.4, 42.49], [0.59, 3.07, 41.13], [-3.14, 5.67, 41.14], [2.92, 5.67, 40.7], [-1.43, 8.69, 40.7], [-2.42, 2.78, 39.34], [-4.59, 8.2, 39.29], [1.62, 4.19, 39.27], [-2.42, 7.0, 39.27], [-0.25, 5.8, 39.25], [-6.46, 5.6, 39.2], [0.32, 2.71, 37.84], [-3.41, 5.31, 37.84], [2.65, 5.31, 37.41], [-1.7, 8.33, 37.41], [-0.4, 5.6, 36.04], [-6.31, 5.8, 36.0], [-0.4, 1.38, 35.98], [-4.43, 4.19, 35.98], [-2.57, 2.57, 35.96], [-4.44, 8.4, 35.91], [0.59, 3.07, 34.55], [-3.14, 5.67, 34.56], [2.92, 5.67, 34.12], [-1.43, 8.69, 34.12], [-2.5, 2.83, 32.78], [-4.57, 8.22, 32.65], [1.59, 4.21, 32.69], [-2.35, 7.0, 32.73], [-0.23, 5.78, 32.72], [-6.44, 5.62, 32.74], [0.21, 2.72, 31.32], [-3.19, 5.53, 30.93], [2.48, 5.3, 30.6], [-1.34, 8.49, 31.16], [-0.38, 5.53, 29.41], [-6.43, 5.7, 29.71], [-0.35, 1.46, 29.44], [-4.51, 4.14, 29.4], [-2.5, 2.6, 29.02], [-4.42, 8.27, 29.6], [0.82, 2.88, 28.13], [-1.75, 8.19, 28.21]], "largest_force_eV_per_A": 0.032}, "notes_on_the_results": {"warnings": ["The slab of BaTiO₃ carries a field, by which its levels are put 0.22 eV lower at the interface than in its middle. The values are less sure for that.", "BaTiO₃'s bare levels, and so the dipole, are those of its partly filled plane, and may be far from a real surface's. So may the line-up, where the crystals hardly bond.", "The slab of Ca₃AsN carries a field, by which its levels are put 0.12 eV higher at the interface than in its middle. The values are less sure for that.", "Ca₃AsN's bare levels, and so the dipole, are those of its partly filled plane, and may be far from a real surface's. So may the line-up, where the crystals hardly bond.", "In r²SCAN's narrower gaps the two crystals' bands overlap, so charge that passes between them may make the offsets too small.", "The joined cell has rearranged, moving an atom of O in BaTiO₃ by 2.6 Å, and another search could end elsewhere."]}, "run_times": ["structure search with the learned potential PET-MAD and D3 (175 atoms): 620 s on 16 vCPUs (AMD EPYC).", "r²SCAN+rVV10 potentials and edges of a bulk crystal in our DFT code, 2 runs (5 to 20 atoms): 7 s each on 16 vCPUs (AMD EPYC, Intel Xeon).", "HSE06 band edges of a bulk crystal in our DFT code (5 atoms): 14 s on 16 vCPUs (Intel Xeon).", "HSE06 band edges of a bulk crystal in our DFT code (20 atoms): 8 s on 60 vCPUs (AMD EPYC).", "r²SCAN+rVV10 relaxation of a slab in our DFT code, 5 runs (70 to 175 atoms): 67 to 459 s each on 16 vCPUs (AMD EPYC).", "r²SCAN+rVV10 single point of a slab in our DFT code, 5 runs (70 to 175 atoms): 51 to 317 s each on 16 vCPUs (AMD EPYC, Intel Xeon)."]}